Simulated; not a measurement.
{"formula": "FrSb(PO4)2", "space_group": "P-3", "property": "band gap", "method": {"name": "HSE06, without phonons or spin–orbit coupling, but for the values that name the coupling", "program": "dft", "known_error": "In our tests on crystals other than halides to which it gave 4 to 6 eV, HSE06 missed 14 measured band gaps by 0.4 eV on average, nearly always too narrow, and 28 edges of absorption by as much, either way."}, "notes": ["HSE06's band edges were sought on its k-mesh, at points where the ground state's bands lie at or near their edges, and where its own levels pointed to a narrower gap. So a place that symmetry doesn't fix is usually taken from those bands, and is only rough.", "The change that spin–orbit coupling makes to the gap is from HSE06 made self-consistent with it.", "Coordinates of k are in the reciprocal axes of the conventional cell.", "The remaining notes are on the crystal's structure and ground state.", "Nearly all the compounds of Fr from which the hull is built are copies of like elements' compounds, so a missing competing phase is likelier than usual."], "values": {"band_gap_eV": 5.2, "gap_type": "indirect", "valence_top_at": "A", "conduction_bottom_at": "Γ", "least_direct_gap_eV": 5.35, "least_direct_gap_at": "near k = (0, 0, 0.22)", "band_gap_with_spin_orbit_eV": 5.12, "least_direct_gap_with_spin_orbit_eV": 5.28}, "structure": {"cell": {"a": 4.861, "c": 9.475}, "sites": [["Fr", "1a", 0, 0, 0], ["Sb", "1b", 0, 0, 0.5], ["P", "2d", "1/3", "2/3", 0.3168], ["O", "2d", "1/3", "2/3", 0.1607], ["O", "6g", 0.0563, 0.35, 0.3775]], "relaxed_in": "r²SCAN", "starting_structure": "a guess, made by putting other elements into another crystal's structure, with its cell estimated from like compounds, by learned potentials and a fit to DFT's volumes"}, "ground_state": {"method": "r²SCAN", "program": "dft", "energy_above_hull_meV_per_atom": 0, "band_gap_eV": 4.07, "band_gap_with_spin_orbit_eV": 4.02, "magnetic_order": "none"}, "run_times": {"this_property": ["HSE06 single point with band energies (12 atoms, 32 k-points, bands at 1 k-point): 15 s on 16 vCPUs (Intel Xeon).", "HSE06+SOC single point with band energies (12 atoms, 32 k-points, bands at 1 k-point): 3.3 min on 32 vCPUs (Intel Xeon).", "Together these used 1.8 vCPU-hours."]}}